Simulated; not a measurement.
{"formula": "Rb3Gd(BO3)2", "space_group": "P-3m1", "property": "refractive index and optical absorption", "method": {"name": "r²SCAN by independent particles, moved to HSE06's gap, without excitons, local fields, phonons or spin–orbit coupling", "program": "dft", "known_error": "We have no test on magnets, and in our tests on 54 other crystals with direct gaps over 1.2 eV, it missed the refractive index measured below the gap by 3% on average."}, "notes": ["In a magnet one shift for all transitions is crude, and those within an ion's own shell, which colour many such crystals, are missing. r²SCAN misplaces the f levels of Gd, so the transitions from or to them are unreliable.", "The remaining notes are on the crystal's structure and ground state.", "The gap in r²SCAN is typically 20 to 30% too narrow, by our tests.", "r²SCAN can choose the wrong magnetic order, or give one to a crystal that really has none."], "caution": "The crystal's structure or ground state is in some doubt; see the notes after the results.", "values": {"refractive_index_at_long_wavelengths": 1.66, "electronic_permittivity": 2.76, "refractive_index_at_589_nm": 1.68, "refractive_index_at_589_nm_by_polarisation": {"across c": 1.69, "along c": 1.65}, "birefringence_at_long_wavelengths": 0.043, "birefringence_at_589_nm": 0.046, "abbe_number": 53, "onset_of_direct_absorption_at_1_per_μm_eV": 5.49, "onset_above_band_gap_eV": 1.13, "onset_of_direct_absorption_at_10_per_μm_eV": 6.66, "direct_absorption_at_589_nm_per_μm": 0, "efficiency_of_an_ideal_solar_cell_0.5_μm_thick_by_direct_absorption_percent": 0.0}, "structure": {"cell": {"a": 5.654, "c": 7.098}, "sites": [["Rb", "1a", 0, 0, 0], ["Rb", "2d", "1/3", "2/3", 0.2474], ["Gd", "1b", 0, 0, 0.5], ["B", "2d", "1/3", "2/3", 0.6923], ["O", "6i", 0.1916, 0.8084, 0.6922]], "relaxed_in": "r²SCAN", "starting_structure": "a guess, made by putting other elements into another crystal's structure, and relaxing or resizing it with learned potentials"}, "ground_state": {"method": "r²SCAN", "program": "dft", "energy_above_hull_meV_per_atom": 0, "magnetic_order": "ferromagnetic", "kind_of_order_is_decided_in_this_method": false}, "notes_on_the_results": {"notes": ["Every transition is moved up by 1.06 eV, which makes the least direct gap 4.36 eV, as in HSE06. That is also its band gap.", "The transition across r²SCAN's least direct gap, at Γ, is forbidden or nearly so: its Kane energy 2|p|²/m is under 0.01 eV. The first transition at that point whose mean Kane energy is 1 eV or more lies 1.13 eV higher.", "Direct absorption that is under 1 per μm, but can still matter in a thick piece, begins at the least direct gap of 4.36 eV.", "Some polarisation reaches 1 per μm at 5.46 eV, and at 5.60 eV all of them do, a spread of 0.14 eV. By axis, it is first reached at 5.46 eV across c and 5.60 eV along c.", "Up to 11 eV, the mean ε₂, smoothed by 0.1 eV, has peaks of 2.0 at 8.0 eV and 3.7 at 10.0 eV.", "The onsets share the error of HSE06's gap. In our tests on crystals other than halides to which it gave 4 to 6 eV, HSE06 missed 14 measured band gaps by 0.4 eV on average, nearly always too narrow, and 28 edges of absorption by as much, either way.", "The remaining notes are on the crystal's structure and ground state.", "The magnetic order is undecided, since the lowest states are too close to rank with confidence."]}, "run_times": {"this_property": ["HSE06 single point with band energies (12 atoms, 36 k-points, bands at 2 k-points, spin-polarised): 26 s on 16 vCPUs (Intel Xeon).", "r²SCAN single point with independent-particle optics (12 atoms, 288 k-points, 100 bands, k·p interpolation between the k-points, spin-polarised): 2.1 min on 4 vCPUs (Intel Xeon).", "r²SCAN single point with independent-particle optics (12 atoms, 288 k-points, 1 k-point for the optics, 33 empty bands, spin-polarised): 29 s on 16 vCPUs (Intel Xeon).", "Together these used 23 vCPU-minutes."]}}